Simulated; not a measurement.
{"material": "P6₃mc ZnO(10-10) on I4₁/a CaWO₄(101)", "family": "junctions of semiconductors and insulators", "design": {"substrate": "CaWO4", "film": "ZnO", "fit": 1}, "method": "One abrupt interface between two stoichiometric slabs in vacuum, at 0 K, with the film strained to the substrate. Indices are on the axes of each space group's standard setting. Each crystal was relaxed beforehand in r²SCAN+rVV10 in VASP. The learned potential PET-MAD ranked its faces and endings, and with D3 chose the arrangement, and but for magnetic metals and some other magnets set the film's thinning and inner displacements and each slab's far face, which DFT holds as they are. r²SCAN+rVV10 in our DFT code (PAW, 480 eV, dipole correction) relaxed up to 6 Å on each side of the interface, and the same atoms of each slab alone, for up to three pairs of endings. The values are those of the pair with the highest work of separation less the cost of its two cuts, which is the potential's less what the bare slabs gain in DFT. Band edges are those of the unstrained bulk crystals in HSE06, plus any spin–orbit shift from r²SCAN in VASP, lined up by the atoms' potentials in each slab's middle, and followed to the interface along any field there.", "check_against_measurements": {"summary": "The valence offsets were compared with published measurements on 103 pairs, whatever face was measured, and the conduction offsets on 40, many of them derived from measured gaps. They were 0.91 and 0.93 eV off (root mean square). Half of the valence offsets were within 0.38 eV, but 19 missed by over 1 eV, and the worst by 3.9 eV. Sorted afterwards, those with a face that is said to be made neutral by a partly filled plane, or with a warning of a field, did no better than predicting no change, and those with a gap of over 6 eV were about 1.2 eV off. The work and the dipole are unchecked. About a fifth of the library was added after this comparison: most of its magnets, ordered alloys and semimetals, every crystal of over 24 atoms, and those with Pr, Nd or a noble gas.", "properties": {"valence offset": {"bar": "missed, with a mean error in a change of 0.92 eV, against a bar of 0.35 and 1.76 for predicting no change", "least_change_taken_as_resolved": "0.95 eV"}, "conduction offset": {"bar": "missed, with a mean error in a change of 0.70 eV, against a bar of 0.35 and 1.42 for predicting no change", "least_change_taken_as_resolved": "0.95 eV"}}}, "known_limit": "Our DFT code often warns that a k-mesh, which is shifted off Γ, lacks the crystal's symmetry. For 107 bulk crystals with that warning, the HSE06 gaps were within 0.1 eV of VASP's. Its effect on the slabs is untested.", "warnings": ["Nothing tests how far the two crystals would react in time, or whether this interface could be grown. Other faces, endings or oxygen contents can give very different values."], "substrate": {"formula": "CaWO4", "space_group": "I4_1/a", "lattice_lengths_A": [5.222, 5.222, 11.258], "face": "(101)", "cells_in_the_ending": 1, "outer_planes_before_relaxing": "CaO, O at 0.5 Å, O at 0.8 Å, W at 1.2 Å", "on_the_relaxed_bare_face": "each element's outermost atom lies at a depth of 0.0 Å for O, 0.4 Å for Ca and 1.2 Å for W", "hse06_gap_eV": 5.58, "r2scan_rvv10_gap_without_spin_orbit_coupling_eV": 4.54, "spin_orbit_coupling_included": true, "bare_ionisation_energy_eV": 7.02, "bare_electron_affinity_eV": 1.44}, "film": {"formula": "ZnO", "space_group": "P6_3mc", "lattice_lengths_A": [3.232, 3.232, 5.202], "face": "(10-10)", "cells_in_the_ending": 1, "outer_planes_before_relaxing": "ZnO, ZnO at 0.9 Å, ZnO at 2.8 Å", "on_the_relaxed_bare_face": "each element's outermost atom lies at a depth of 0.0 Å for O and 0.4 Å for Zn", "note": "The lattice lengths are the unstrained crystal's, and the bare levels the strained film's.", "hse06_gap_eV": 2.52, "r2scan_rvv10_gap_without_spin_orbit_coupling_eV": 1.19, "spin_orbit_coupling_included": true, "bare_ionisation_energy_eV": 7.23, "bare_electron_affinity_eV": 4.7}, "fit": "4 cells of ZnO(10-10) on 2 of CaWO₄(101), with [0001] along [010], in 64.8 Å² and 224 atoms; the film is strained by +0.4% and −4.0% in the plane and +2.2% along its normal", "values": {"valence_offset_eV": 1.12, "conduction_offset_eV": -1.94, "work_of_separation_J_per_m2": 1.06, "shortest_distance_across_A": 1.98, "interface_dipole_eV": 1.32, "alignment": "straddling (type I), with the lower conduction edge in ZnO and the higher valence edge in ZnO"}, "standard_errors": {}, "definitions": {"valence_offset_eV": "The film's valence edge less the substrate's.", "conduction_offset_eV": "The film's conduction edge less the substrate's.", "work_of_separation_J_per_m2": "The energy to part the interface into two relaxed slabs, with the film still strained.", "shortest_distance_across_A": "The shortest distance between an atom of the substrate and one of the film.", "interface_dipole_eV": "How far joining raises the film's levels against the substrate's, from where a common vacuum level puts them."}, "search": ["the learned potential PET-MAD, with D3's dispersion, relaxed 32 placings, and has a work of separation of 1.07 J/m² for this one", "CaWO₄ ends, before relaxing and in one cell of its face, in CaO, O at 0.5 Å, O at 0.8 Å, W at 1.2 Å", "ZnO ends, before relaxing and in one cell of its face, in ZnO, ZnO at 0.9 Å, ZnO at 2.8 Å"], "other_endings": [], "bonding": "shortest distance across 1.98 Å (Zn–O, the film's atom first); contacts within 1.17 times their covalent radii and 0.7 Å of both atoms' shortest: Zn–O 6.2 per nm² at 1.98–2.11 Å, O–Ca 7.7 per nm² at 2.36–2.66 Å, Zn–Ca 3.1 per nm² at 2.86–2.96 Å", "structure": {"cell_A": [[5.222, 0.0, 0.0], [0.0, 12.41, 0.0], [0.0, 0.0, 53.76]], "symbols": "Ca O O O W O O W O O O Ca Ca O O O W O O W O O O Ca Ca O O O W O O W O O O Ca Ca O O O W O O W O O O Ca Ca O O O W O O W O O O Ca Ca O O O W O O W O O O Ca Ca O O O W O O W O O O Ca Ca O O O W O O W O O O Ca Zn O Zn O Zn O Zn O Zn O Zn O Zn O Zn O Zn O Zn O Zn O Zn O Zn O Zn O Zn O Zn O Zn O Zn O Zn O Zn O Zn O Zn O Zn O Zn O Zn O Zn O Zn O Zn O Zn O Zn O Zn O Zn O Zn O Zn O Zn O Zn O Zn O Zn O Zn O Zn O Zn O Zn O Zn O Zn O Zn O Zn O Zn O Zn O Zn O Zn O Zn O Zn O Zn O Zn O Zn O Zn O Zn O Zn O Zn O Zn O Zn O Zn O Zn O Zn O", "substrate_atoms": 96, "positions_from_the_learned_potential_A": [[2.67, 1.13, 7.0], [1.53, 5.57, 6.58], [3.26, 3.33, 7.01], [0.74, 2.44, 7.5], [2.57, 4.77, 7.77], [3.96, 5.86, 8.11], [3.99, 0.96, 8.83], [0.02, 2.21, 9.1], [1.72, 4.37, 9.32], [4.38, 3.6, 9.82], [1.32, 1.64, 10.2], [5.22, 5.8, 10.26], [2.61, 3.28, 11.42], [3.97, 1.26, 11.5], [3.43, 5.5, 11.9], [0.82, 4.72, 12.26], [5.22, 0.71, 12.63], [1.26, 1.94, 12.96], [3.96, 3.13, 13.49], [5.22, 4.36, 13.82], [4.4, 0.36, 14.19], [4.4, 5.78, 14.55], [1.26, 3.82, 14.97], [2.61, 1.81, 15.0], [2.61, 5.46, 16.19], [3.96, 3.45, 16.22], [0.82, 1.49, 16.64], [3.43, 0.71, 17.0], [5.22, 2.91, 17.37], [1.26, 4.14, 17.7], [3.96, 5.33, 18.22], [2.61, 0.36, 18.56], [4.4, 2.55, 18.93], [1.79, 1.77, 19.29], [1.27, 6.03, 19.68], [2.61, 4.02, 19.76], [0.08, 1.44, 20.89], [3.87, 5.62, 21.18], [0.83, 3.66, 21.32], [3.64, 2.98, 21.79], [5.13, 4.91, 22.23], [3.95, 0.26, 22.42], [1.53, 1.19, 22.9], [2.85, 2.37, 23.29], [4.52, 4.84, 23.96], [1.97, 3.76, 23.84], [4.13, 1.89, 24.47], [0.62, 12.37, 24.61], [0.06, 7.34, 7.0], [4.14, 11.77, 6.58], [0.65, 9.53, 7.01], [3.35, 8.65, 7.5], [5.18, 10.97, 7.77], [1.35, 12.07, 8.11], [1.38, 7.16, 8.83], [2.63, 8.41, 9.1], [4.33, 10.58, 9.32], [1.77, 9.81, 9.82], [3.93, 7.84, 10.2], [2.61, 12.0, 10.26], [5.22, 9.49, 11.42], [1.36, 7.47, 11.5], [0.82, 11.71, 11.9], [3.43, 10.93, 12.26], [2.61, 6.92, 12.63], [3.87, 8.15, 12.96], [1.35, 9.34, 13.49], [2.61, 10.57, 13.82], [1.79, 6.56, 14.19], [1.79, 11.99, 14.55], [3.87, 10.03, 14.97], [5.22, 8.02, 15.0], [5.22, 11.67, 16.19], [1.35, 9.66, 16.22], [3.43, 7.7, 16.64], [0.82, 6.92, 17.0], [2.61, 9.11, 17.37], [3.87, 10.35, 17.7], [1.35, 11.54, 18.22], [5.22, 6.56, 18.56], [1.79, 8.76, 18.93], [4.4, 7.98, 19.29], [3.86, 12.22, 19.72], [0.0, 10.19, 19.74], [2.5, 7.65, 20.95], [1.35, 11.82, 20.85], [3.52, 9.95, 21.42], [0.65, 8.89, 21.91], [2.69, 11.44, 22.0], [1.11, 6.19, 22.37], [3.36, 7.85, 23.11], [4.83, 8.83, 23.35], [1.91, 10.91, 23.45], [4.51, 10.36, 24.27], [0.35, 7.81, 24.61], [2.18, 6.16, 24.41], [1.4, 1.5, 46.82], [4.83, 1.49, 47.18], [4.21, 3.04, 46.27], [2.26, 3.05, 46.12], [1.59, 3.04, 44.24], [4.86, 3.04, 44.34], [4.24, 1.49, 43.32], [2.27, 1.49, 43.28], [1.6, 1.49, 41.45], [4.86, 1.49, 41.46], [4.22, 3.04, 40.44], [2.25, 3.04, 40.44], [1.6, 3.04, 38.59], [4.86, 3.04, 38.6], [4.22, 1.48, 37.58], [2.25, 1.49, 37.57], [1.6, 1.49, 35.73], [4.86, 1.49, 35.73], [4.22, 3.04, 34.72], [2.25, 3.04, 34.71], [1.6, 3.04, 32.86], [4.86, 3.04, 32.87], [4.22, 1.48, 31.86], [2.25, 1.49, 31.85], [1.57, 1.54, 30.02], [4.82, 1.49, 29.99], [4.18, 12.34, 28.99], [2.22, 12.36, 29.09], [1.53, 3.12, 26.99], [4.78, 3.05, 27.14], [3.81, 1.55, 26.39], [1.9, 1.42, 26.12], [1.4, 4.6, 46.82], [4.83, 4.59, 47.18], [4.21, 6.14, 46.27], [2.26, 6.15, 46.12], [1.59, 6.14, 44.24], [4.86, 6.14, 44.34], [4.24, 4.59, 43.32], [2.27, 4.59, 43.28], [1.6, 4.59, 41.45], [4.86, 4.59, 41.46], [4.22, 6.14, 40.44], [2.25, 6.14, 40.44], [1.6, 6.14, 38.59], [4.86, 6.14, 38.6], [4.22, 4.59, 37.58], [2.25, 4.59, 37.57], [1.6, 4.59, 35.73], [4.86, 4.59, 35.73], [4.22, 6.14, 34.72], [2.25, 6.14, 34.71], [1.6, 6.14, 32.86], [4.86, 6.14, 32.87], [4.22, 4.59, 31.86], [2.25, 4.59, 31.85], [1.62, 4.55, 30.01], [4.88, 4.57, 30.03], [4.17, 3.06, 29.0], [2.2, 3.03, 28.92], [1.74, 6.17, 27.33], [5.0, 6.05, 27.16], [4.27, 4.56, 26.05], [2.35, 4.71, 26.25], [1.4, 7.7, 46.82], [4.83, 7.7, 47.18], [4.21, 9.25, 46.27], [2.26, 9.25, 46.12], [1.59, 9.25, 44.24], [4.86, 9.24, 44.34], [4.24, 7.69, 43.32], [2.27, 7.7, 43.28], [1.6, 7.69, 41.45], [4.86, 7.69, 41.46], [4.22, 9.24, 40.44], [2.25, 9.24, 40.44], [1.6, 9.24, 38.59], [4.86, 9.24, 38.6], [4.22, 7.69, 37.58], [2.25, 7.69, 37.57], [1.6, 7.69, 35.73], [4.86, 7.69, 35.73], [4.22, 9.24, 34.72], [2.25, 9.24, 34.71], [1.6, 9.24, 32.86], [4.86, 9.24, 32.87], [4.22, 7.69, 31.86], [2.25, 7.69, 31.85], [1.61, 7.74, 30.01], [4.87, 7.7, 30.01], [4.28, 6.12, 29.01], [2.33, 6.15, 29.15], [1.61, 9.21, 27.01], [4.86, 9.31, 27.19], [4.37, 7.66, 26.31], [2.47, 7.63, 26.24], [1.4, 10.8, 46.82], [4.83, 10.8, 47.18], [4.21, 12.35, 46.27], [2.26, 12.35, 46.12], [1.59, 12.35, 44.24], [4.86, 12.35, 44.34], [4.24, 10.79, 43.32], [2.27, 10.8, 43.28], [1.6, 10.79, 41.45], [4.86, 10.79, 41.46], [4.22, 12.34, 40.44], [2.25, 12.35, 40.44], [1.6, 12.34, 38.59], [4.86, 12.35, 38.6], [4.22, 10.79, 37.58], [2.25, 10.8, 37.57], [1.6, 10.79, 35.73], [4.86, 10.79, 35.73], [4.22, 12.34, 34.72], [2.25, 12.35, 34.71], [1.6, 12.34, 32.86], [4.86, 12.35, 32.87], [4.22, 10.79, 31.86], [2.25, 10.8, 31.85], [1.59, 10.75, 30.01], [4.84, 10.81, 30.0], [4.19, 9.24, 29.02], [2.23, 9.25, 28.95], [1.45, 12.36, 27.34], [4.67, 12.33, 27.02], [3.87, 10.68, 26.22], [1.99, 10.91, 26.2]], "relaxed_positions_A": [[2.67, 1.13, 7.0], [1.53, 5.57, 6.58], [3.26, 3.33, 7.01], [0.74, 2.44, 7.5], [2.57, 4.77, 7.77], [3.96, 5.86, 8.11], [3.99, 0.96, 8.83], [0.02, 2.21, 9.1], [1.72, 4.37, 9.32], [4.38, 3.6, 9.82], [1.32, 1.64, 10.2], [5.22, 5.8, 10.26], [2.61, 3.28, 11.42], [3.97, 1.26, 11.5], [3.43, 5.5, 11.9], [0.82, 4.72, 12.26], [5.22, 0.71, 12.63], [1.26, 1.94, 12.96], [3.96, 3.13, 13.49], [5.22, 4.36, 13.82], [4.4, 0.36, 14.19], [4.4, 5.78, 14.55], [1.26, 3.82, 14.97], [2.61, 1.81, 15.0], [2.61, 5.46, 16.19], [3.96, 3.45, 16.22], [0.82, 1.49, 16.64], [3.43, 0.71, 17.0], [5.22, 2.91, 17.37], [1.26, 4.14, 17.7], [3.96, 5.33, 18.22], [2.61, 0.36, 18.56], [4.4, 2.55, 18.93], [1.79, 1.77, 19.29], [1.26, 6.02, 19.68], [2.61, 4.02, 19.77], [0.08, 1.44, 20.9], [3.88, 5.62, 21.16], [0.84, 3.66, 21.33], [3.64, 2.99, 21.79], [5.13, 4.91, 22.22], [3.96, 0.26, 22.41], [1.54, 1.19, 22.89], [2.84, 2.38, 23.29], [4.51, 4.84, 23.96], [1.95, 3.77, 23.85], [4.13, 1.9, 24.47], [0.61, 12.38, 24.61], [0.06, 7.34, 7.0], [4.14, 11.77, 6.58], [0.65, 9.53, 7.01], [3.35, 8.65, 7.5], [5.18, 10.97, 7.77], [1.35, 12.07, 8.11], [1.38, 7.16, 8.83], [2.63, 8.41, 9.1], [4.33, 10.58, 9.32], [1.77, 9.81, 9.82], [3.93, 7.84, 10.2], [2.61, 12.0, 10.26], [5.22, 9.49, 11.42], [1.36, 7.47, 11.5], [0.82, 11.71, 11.9], [3.43, 10.93, 12.26], [2.61, 6.92, 12.63], [3.87, 8.15, 12.96], [1.35, 9.34, 13.49], [2.61, 10.57, 13.82], [1.79, 6.56, 14.19], [1.79, 11.99, 14.55], [3.87, 10.03, 14.97], [5.22, 8.02, 15.0], [5.22, 11.67, 16.19], [1.35, 9.66, 16.22], [3.43, 7.7, 16.64], [0.82, 6.92, 17.0], [2.61, 9.11, 17.37], [3.87, 10.35, 17.7], [1.35, 11.54, 18.22], [5.22, 6.56, 18.56], [1.79, 8.76, 18.93], [4.4, 7.98, 19.29], [3.86, 12.22, 19.72], [0.01, 10.19, 19.75], [2.5, 7.65, 20.95], [1.36, 11.83, 20.84], [3.52, 9.95, 21.42], [0.66, 8.9, 21.89], [2.69, 11.45, 22.0], [1.11, 6.2, 22.38], [3.37, 7.85, 23.1], [4.84, 8.83, 23.34], [1.9, 10.92, 23.45], [4.51, 10.37, 24.26], [0.36, 7.81, 24.61], [2.18, 6.17, 24.4], [1.4, 1.5, 46.81], [4.83, 1.5, 47.17], [4.2, 3.05, 46.26], [2.26, 3.05, 46.12], [1.59, 3.05, 44.24], [4.86, 3.04, 44.33], [4.24, 1.49, 43.32], [2.27, 1.49, 43.28], [1.6, 1.49, 41.44], [4.86, 1.49, 41.45], [4.21, 3.04, 40.44], [2.25, 3.04, 40.43], [1.6, 3.04, 38.58], [4.86, 3.04, 38.59], [4.21, 1.49, 37.58], [2.25, 1.49, 37.57], [1.6, 1.49, 35.72], [4.86, 1.49, 35.73], [4.21, 3.04, 34.72], [2.25, 3.04, 34.71], [1.6, 3.04, 32.86], [4.86, 3.04, 32.87], [4.21, 1.49, 31.85], [2.25, 1.49, 31.85], [1.57, 1.55, 30.01], [4.82, 1.49, 29.98], [4.18, 12.34, 28.97], [2.22, 12.37, 29.08], [1.53, 3.12, 26.98], [4.79, 3.05, 27.14], [3.8, 1.56, 26.4], [1.9, 1.42, 26.11], [1.4, 4.6, 46.81], [4.83, 4.6, 47.17], [4.2, 6.15, 46.26], [2.26, 6.15, 46.12], [1.59, 6.15, 44.24], [4.86, 6.15, 44.33], [4.24, 4.59, 43.32], [2.27, 4.6, 43.28], [1.6, 4.59, 41.44], [4.86, 4.59, 41.45], [4.21, 6.14, 40.44], [2.25, 6.15, 40.43], [1.6, 6.14, 38.58], [4.86, 6.14, 38.59], [4.21, 4.59, 37.58], [2.25, 4.6, 37.57], [1.6, 4.59, 35.72], [4.86, 4.59, 35.73], [4.21, 6.14, 34.72], [2.25, 6.15, 34.71], [1.6, 6.14, 32.86], [4.86, 6.14, 32.87], [4.21, 4.59, 31.85], [2.25, 4.6, 31.85], [1.62, 4.55, 30.0], [4.88, 4.57, 30.02], [4.16, 3.07, 29.0], [2.2, 3.03, 28.91], [1.74, 6.18, 27.33], [5.0, 6.05, 27.15], [4.27, 4.56, 26.03], [2.35, 4.71, 26.25], [1.4, 7.7, 46.81], [4.83, 7.7, 47.17], [4.2, 9.25, 46.26], [2.26, 9.26, 46.12], [1.59, 9.25, 44.24], [4.86, 9.25, 44.33], [4.24, 7.7, 43.32], [2.27, 7.7, 43.28], [1.6, 7.7, 41.44], [4.86, 7.7, 41.45], [4.21, 9.24, 40.44], [2.25, 9.25, 40.43], [1.6, 9.25, 38.58], [4.86, 9.25, 38.59], [4.21, 7.69, 37.58], [2.25, 7.7, 37.57], [1.6, 7.7, 35.72], [4.86, 7.7, 35.73], [4.21, 9.24, 34.72], [2.25, 9.25, 34.71], [1.6, 9.25, 32.86], [4.86, 9.25, 32.87], [4.21, 7.69, 31.85], [2.25, 7.7, 31.85], [1.61, 7.74, 30.01], [4.87, 7.7, 30.0], [4.28, 6.12, 29.0], [2.33, 6.15, 29.15], [1.61, 9.21, 27.0], [4.86, 9.3, 27.19], [4.38, 7.66, 26.31], [2.47, 7.63, 26.24], [1.4, 10.81, 46.81], [4.83, 10.8, 47.17], [4.2, 12.35, 46.26], [2.26, 12.36, 46.12], [1.59, 12.35, 44.24], [4.86, 12.35, 44.33], [4.24, 10.8, 43.32], [2.27, 10.8, 43.28], [1.6, 10.8, 41.44], [4.86, 10.8, 41.45], [4.21, 12.35, 40.44], [2.25, 12.35, 40.43], [1.6, 12.35, 38.58], [4.86, 12.35, 38.59], [4.21, 10.8, 37.58], [2.25, 10.8, 37.57], [1.6, 10.8, 35.72], [4.86, 10.8, 35.73], [4.21, 12.35, 34.72], [2.25, 12.35, 34.71], [1.6, 12.35, 32.86], [4.86, 12.35, 32.87], [4.21, 10.8, 31.85], [2.25, 10.8, 31.85], [1.59, 10.76, 30.01], [4.84, 10.81, 30.0], [4.18, 9.24, 29.02], [2.23, 9.25, 28.94], [1.45, 12.36, 27.34], [4.68, 12.32, 27.0], [3.87, 10.67, 26.21], [2.0, 10.91, 26.2]], "largest_force_eV_per_A": 0.031}, "run_times": ["structure search with the learned potential PET-MAD and D3 (224 atoms): 532 s on 16 vCPUs (AMD EPYC).", "r²SCAN+rVV10 potentials and edges of a bulk crystal in our DFT code, 2 runs (4 to 12 atoms): 4 to 8 s each on 16 vCPUs (AMD EPYC, Intel Xeon).", "HSE06 band edges of a bulk crystal in our DFT code, 2 runs (4 to 12 atoms): 13 to 14 s each on 16 vCPUs (AMD EPYC, Intel Xeon).", "r²SCAN+rVV10 relaxation of a slab in our DFT code, 3 runs (96 to 224 atoms): 50 to 545 s each on 16 vCPUs (AMD EPYC).", "r²SCAN+rVV10 single point of a slab in our DFT code, 3 runs (96 to 224 atoms): 71 to 307 s each on 16 vCPUs (AMD EPYC, Intel Xeon)."]}